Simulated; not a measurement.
{"material": "I4₁/amd ZrSiO₄(100) on P6₃/mmc MnTe(10-10)", "family": "junctions of semiconductors and insulators", "design": {"substrate": "MnTe", "film": "ZrSiO4", "fit": 1}, "method": "One abrupt interface between two stoichiometric slabs in vacuum, at 0 K, with the film strained to the substrate. Indices are on the axes of each space group's standard setting. Each crystal was relaxed beforehand in r²SCAN+rVV10 in VASP. The learned potential PET-MAD ranked its faces and endings, and with D3 chose the arrangement, and but for magnetic metals and some other magnets set the film's thinning and inner displacements and each slab's far face, which DFT holds as they are. r²SCAN+rVV10 in our DFT code (PAW, 480 eV, dipole correction) relaxed up to 6 Å on each side of the interface, and the same atoms of each slab alone, for up to three pairs of endings. The values are those of the pair with the highest work of separation less the cost of its two cuts, which is the potential's less what the bare slabs gain in DFT. Band edges are those of the unstrained bulk crystals in HSE06, plus any spin–orbit shift from r²SCAN in VASP, lined up by the atoms' potentials in each slab's middle, and followed to the interface along any field there.", "check_against_measurements": {"summary": "The valence offsets were compared with published measurements on 103 pairs, whatever face was measured, and the conduction offsets on 40, many of them derived from measured gaps. They were 0.91 and 0.93 eV off (root mean square). Half of the valence offsets were within 0.38 eV, but 19 missed by over 1 eV, and the worst by 3.9 eV. Sorted afterwards, those with a face that is said to be made neutral by a partly filled plane, or with a warning of a field, did no better than predicting no change, and those with a gap of over 6 eV were about 1.2 eV off. The work and the dipole are unchecked. About a fifth of the library was added after this comparison: most of its magnets, ordered alloys and semimetals, every crystal of over 24 atoms, and those with Pr, Nd or a noble gas.", "properties": {"valence offset": {"bar": "missed, with a mean error in a change of 0.92 eV, against a bar of 0.35 and 1.76 for predicting no change", "least_change_taken_as_resolved": "0.95 eV"}, "conduction offset": {"bar": "missed, with a mean error in a change of 0.70 eV, against a bar of 0.35 and 1.42 for predicting no change", "least_change_taken_as_resolved": "0.95 eV"}}}, "warnings": ["HSE06 can miss a magnet's gap by over 1 eV. It makes those of iron(III)'s and chromium(III)'s oxides too wide, and those of manganese(II)'s compounds too narrow.", "Nothing tests how far the two crystals would react in time, or whether this interface could be grown. Other faces, endings or oxygen contents can give very different values."], "substrate": {"formula": "MnTe", "space_group": "P6_3/mmc", "lattice_lengths_A": [4.113, 4.113, 6.571], "face": "(10-10)", "cells_in_the_ending": 1, "outer_planes_before_relaxing": "Te, Mn₂ at 1.2 Å, Te at 2.4 Å", "on_the_relaxed_bare_face": "each element's outermost atom lies at a depth of 0.0 Å for Te and 1.3 Å for Mn", "space_group_note": "The group is that without the spins. The cell was relaxed in a magnetic order of lower symmetry.", "hse06_gap_eV": 1.07, "r2scan_rvv10_gap_without_spin_orbit_coupling_eV": 0.75, "spin_orbit_coupling_included": true, "bare_ionisation_energy_eV": 5.25, "bare_electron_affinity_eV": 4.18}, "film": {"formula": "ZrSiO4", "space_group": "I4_1/amd", "lattice_lengths_A": [6.605, 6.605, 5.99], "face": "(100)", "cells_in_the_ending": 1, "outer_planes_before_relaxing": "O₂, Zr₂Si₂O₄ at 1.2 Å, O₂ at 2.4 Å", "on_the_relaxed_bare_face": "each element's outermost atom lies at a depth of 0.0 Å for O, 1.0 Å for Si and 1.2 Å for Zr", "note": "The lattice lengths are the unstrained crystal's, and the bare levels the strained film's.", "hse06_gap_eV": 6.49, "r2scan_rvv10_gap_without_spin_orbit_coupling_eV": 5.27, "spin_orbit_coupling_included": true, "bare_ionisation_energy_eV": 8.94, "bare_electron_affinity_eV": 2.45}, "fit": "2 cells of ZrSiO₄(100) on 3 of MnTe(10-10), with [010] along [0001], in 81.1 Å² and 228 atoms; the film is strained by +3.0% and −0.5% in the plane and −0.8% along its normal", "values": {"valence_offset_eV": -4.31, "conduction_offset_eV": 1.11, "work_of_separation_J_per_m2": 0.38, "shortest_distance_across_A": 2.07, "interface_dipole_eV": -0.62, "alignment": "straddling (type I), with the lower conduction edge in MnTe and the higher valence edge in MnTe"}, "standard_errors": {}, "definitions": {"valence_offset_eV": "The film's valence edge less the substrate's.", "conduction_offset_eV": "The film's conduction edge less the substrate's.", "work_of_separation_J_per_m2": "The energy to part the interface into two relaxed slabs, with the film still strained.", "shortest_distance_across_A": "The shortest distance between an atom of the substrate and one of the film.", "interface_dipole_eV": "How far joining raises the film's levels against the substrate's, from where a common vacuum level puts them."}, "search": ["the learned potential PET-MAD, with D3's dispersion, relaxed 32 placings, and has a work of separation of 0.51 J/m² for this one", "MnTe ends, before relaxing and in one cell of its face, in Te, Mn₂ at 1.2 Å, Te at 2.4 Å", "ZrSiO₄ ends, before relaxing and in one cell of its face, in O₂, Zr₂Si₂O₄ at 1.2 Å, O₂ at 2.4 Å", "the potential has no spin, and was given Mg in place of Mn"], "other_endings": [], "bonding": "shortest distance across 2.07 Å (O–Mn, the film's atom first); contacts within 1.17 times their covalent radii and 0.7 Å of both atoms' shortest: O–Mn 2.5 per nm² at 2.07 Å, Zr–Te 2.5 per nm² at 3.38–3.42 Å", "magnetism": ["bulk MnTe is antiferromagnetic, with 4.3 µB on Mn, which came lowest from 6 collinear starts in VASP's r²SCAN before it was relaxed, by 33 meV for each magnetic atom; longer and non-collinear orders weren't tried, and the real crystal's may differ", "in our DFT code's spheres, which differ from VASP's, its magnetic atoms nearest the interface have 4.0 µB on Mn, against 4.3 µB on Mn at the bare face; inside the slab they have 4.4 µB on Mn", "MnTe's cells are counted as magnetic ones, and its slab's moments needn't cancel", "MnTe's spin–orbit shifts are for one arbitrary direction of its spins", "with spins started as in the bulk, the joined cell has 0.0 µB, and its parts 0.0"], "moments_of_the_structures_atoms_bohr_magnetons": [0.0, 4.4, -4.4, -0.0, 0.0, 4.38, -4.39, -0.0, -0.0, 4.35, -4.35, -0.0, 0.0, 4.35, -4.35, -0.0, 0.0, 4.35, -4.35, -0.0, 0.0, 4.38, -4.37, -0.0, -0.0, 3.98, -3.98, 0.01, 0.0, 4.4, -4.4, -0.0, 0.0, 4.38, -4.39, -0.0, -0.0, 4.35, -4.35, -0.0, 0.0, 4.35, -4.35, 0.0, 0.0, 4.35, -4.35, 0.0, -0.0, 4.32, -4.32, 0.0, 0.0, 4.28, -4.28, 0.0, 0.0, 4.4, -4.4, -0.0, 0.0, 4.38, -4.39, -0.0, -0.0, 4.35, -4.35, -0.0, 0.0, 4.35, -4.35, -0.0, -0.0, 4.35, -4.35, 0.0, 0.0, 4.37, -4.38, -0.0, 0.0, 4.28, -4.28, -0.0, 0.0, 0.0, -0.0, -0.0, -0.0, -0.0, -0.0, -0.0, -0.0, -0.0, 0.0, 0.0, -0.0, -0.0, -0.0, -0.0, 0.0, -0.0, 0.0, 0.0, 0.0, 0.0, 0.0, 0.0, -0.0, -0.0, -0.0, -0.0, 0.0, -0.0, 0.0, 0.0, 0.0, 0.0, -0.0, 0.0, -0.0, -0.0, 0.0, -0.0, -0.0, 0.0, 0.0, -0.0, 0.0, -0.0, 0.0, 0.0, 0.0, 0.0, -0.0, 0.0, 0.0, -0.0, 0.0, -0.0, 0.0, -0.0, -0.0, 0.0, -0.0, 0.0, 0.0, -0.0, -0.0, 0.0, -0.0, 0.0, -0.0, 0.0, 0.0, -0.0, 0.0, 0.0, -0.0, -0.0, -0.0, -0.0, -0.0, -0.0, -0.0, -0.0, 0.0, 0.0, -0.0, -0.0, -0.0, -0.0, -0.0, 0.0, 0.0, 0.0, 0.0, 0.0, 0.0, 0.0, -0.0, -0.0, 0.0, -0.0, 0.0, 0.0, 0.0, -0.0, 0.0, 0.0, -0.0, 0.0, 0.0, -0.0, 0.0, -0.0, 0.0, -0.0, 0.0, -0.0, 0.0, -0.0, -0.0, 0.0, -0.0, -0.0, 0.0, -0.0, 0.0, -0.0, 0.0, -0.0, -0.0, 0.0, -0.0, 0.0, 0.0, -0.0, 0.0, -0.0, 0.0, -0.0, -0.0, 0.0, -0.0, 0.0, -0.03, 0.03], "structure": {"cell_A": [[0.0, 6.571, 0.0], [-12.338, 0.0, 0.0], [0.0, 0.0, 60.48]], "symbols": "Te Mn Mn Te Te Mn Mn Te Te Mn Mn Te Te Mn Mn Te Te Mn Mn Te Te Mn Mn Te Te Mn Mn Te Te Mn Mn Te Te Mn Mn Te Te Mn Mn Te Te Mn Mn Te Te Mn Mn Te Te Mn Mn Te Te Mn Mn Te Te Mn Mn Te Te Mn Mn Te Te Mn Mn Te Te Mn Mn Te Te Mn Mn Te Te Mn Mn Te Te Mn Mn Te O O Zr Zr Si Si O O O O O O O O Zr Zr Si Si O O O O O O O O Zr Zr Si Si O O O O O O O O Zr Zr Si Si O O O O O O O O Zr Zr Si Si O O O O O O O O Zr Zr Si Si O O O O O O O O Zr Zr Si Si O O O O O O O O Zr Zr Si Si O O O O O O O O Zr Zr Si Si O O O O O O O O Zr Zr Si Si O O O O O O O O Zr Zr Si Si O O O O O O O O Zr Zr Si Si O O O O O O", "substrate_atoms": 84, "positions_from_the_learned_potential_A": [[-6.16, 1.65, 7.79], [-8.22, 0.16, 9.19], [-8.22, 3.13, 9.19], [-6.17, 4.93, 10.25], [-8.23, 1.64, 11.65], [-6.17, 6.56, 12.81], [-6.17, 3.3, 12.81], [-4.11, 4.93, 14.06], [-6.17, 1.64, 15.24], [-8.23, 0.0, 16.43], [-8.23, 3.29, 16.43], [-6.17, 4.93, 17.62], [-8.23, 1.64, 18.81], [-6.17, 0.0, 19.99], [-6.17, 3.29, 19.99], [-4.11, 4.93, 21.18], [-6.17, 1.64, 22.37], [-8.23, 0.0, 23.55], [-8.23, 3.29, 23.55], [-6.17, 4.93, 24.74], [-8.23, 1.64, 25.93], [-6.3, 0.0, 27.27], [-6.3, 3.3, 27.26], [-4.18, 4.92, 28.19], [-6.28, 1.65, 29.99], [-8.2, 6.48, 31.93], [-8.3, 3.38, 31.93], [-5.81, 4.89, 32.24], [-2.05, 1.65, 7.79], [-4.11, 0.16, 9.19], [-4.11, 3.13, 9.19], [-2.05, 4.93, 10.25], [-4.11, 1.64, 11.65], [-2.06, 6.56, 12.81], [-2.06, 3.3, 12.81], [-0.0, 4.93, 14.06], [-2.06, 1.64, 15.24], [-4.11, 0.0, 16.43], [-4.11, 3.29, 16.43], [-2.06, 4.93, 17.62], [-4.11, 1.64, 18.81], [-2.06, 0.0, 19.99], [-2.06, 3.29, 19.99], [-0.0, 4.93, 21.18], [-2.06, 1.64, 22.37], [-4.11, 0.0, 23.55], [-4.11, 3.29, 23.55], [-2.06, 4.93, 24.74], [-4.11, 1.64, 25.93], [-2.06, 0.02, 27.09], [-2.06, 3.28, 27.09], [-12.28, 4.94, 28.19], [-2.06, 1.64, 29.48], [-4.13, 6.47, 30.53], [-4.09, 3.37, 30.54], [-2.07, 4.93, 31.66], [-10.27, 1.65, 7.79], [-12.33, 0.16, 9.19], [-12.33, 3.13, 9.19], [-10.28, 4.93, 10.25], [-0.0, 1.64, 11.65], [-10.28, 6.56, 12.81], [-10.28, 3.3, 12.81], [-8.23, 4.93, 14.06], [-10.28, 1.64, 15.24], [-12.34, 0.0, 16.43], [-12.34, 3.29, 16.43], [-10.28, 4.93, 17.62], [-12.34, 1.64, 18.81], [-10.28, 0.0, 19.99], [-10.28, 3.29, 19.99], [-8.23, 4.93, 21.18], [-10.28, 1.64, 22.37], [-12.34, 0.0, 23.55], [-12.34, 3.29, 23.55], [-10.28, 4.93, 24.74], [-12.34, 1.64, 25.93], [-10.15, 0.0, 27.27], [-10.16, 3.3, 27.25], [-8.23, 4.93, 28.6], [-10.18, 1.64, 30.0], [-0.05, 6.49, 30.55], [-0.02, 3.39, 30.54], [-10.68, 4.96, 32.24], [-4.7, 3.32, 52.69], [-5.65, 0.03, 52.69], [-1.21, 0.03, 51.49], [-2.97, 3.32, 51.49], [-12.09, 3.32, 51.65], [-4.42, 0.03, 51.65], [-0.91, 2.13, 51.67], [-3.27, 1.23, 51.67], [-0.91, 4.51, 51.67], [-3.27, 5.42, 51.67], [-5.43, 0.04, 50.31], [-4.91, 3.32, 50.31], [-1.73, 0.04, 49.48], [-2.44, 3.32, 49.48], [-4.42, 3.32, 48.27], [-12.09, 0.04, 48.27], [-2.85, 0.03, 48.27], [-1.32, 3.32, 48.27], [-3.94, 5.39, 48.27], [-0.24, 4.54, 48.27], [-3.94, 1.25, 48.27], [-0.24, 2.11, 48.27], [-2.41, 3.32, 47.06], [-1.77, 0.04, 47.06], [-4.85, 3.33, 46.21], [-5.49, 0.03, 46.21], [-1.31, 0.04, 44.99], [-2.86, 3.32, 44.99], [-12.11, 3.32, 44.99], [-4.4, 0.04, 44.99], [-0.87, 2.1, 45.0], [-3.31, 1.25, 44.99], [-0.87, 4.54, 44.99], [-3.31, 5.39, 44.99], [-5.49, 0.03, 43.78], [-4.85, 3.32, 43.78], [-1.77, 0.04, 42.93], [-2.41, 3.32, 42.93], [-4.4, 3.32, 41.72], [-12.11, 0.04, 41.72], [-2.86, 0.04, 41.72], [-1.31, 3.32, 41.72], [-3.95, 5.39, 41.72], [-0.23, 4.54, 41.72], [-3.95, 1.25, 41.72], [-0.22, 2.11, 41.71], [-2.41, 3.32, 40.5], [-1.77, 0.04, 40.5], [-4.85, 3.33, 39.65], [-5.49, 0.03, 39.65], [-1.32, 0.04, 38.48], [-2.85, 3.32, 38.48], [-12.12, 3.32, 38.45], [-4.39, 0.03, 38.46], [-0.86, 2.11, 38.46], [-3.32, 1.25, 38.46], [-0.85, 4.54, 38.44], [-3.32, 5.38, 38.45], [-5.5, 0.04, 37.23], [-4.82, 3.29, 37.24], [-1.8, 0.05, 36.44], [-2.37, 3.3, 36.44], [-4.31, 3.31, 35.24], [-12.2, 0.04, 35.24], [-2.82, 0.04, 35.13], [-1.36, 3.3, 35.13], [-3.94, 5.39, 35.15], [-0.24, 4.53, 35.14], [-4.01, 1.18, 35.09], [-0.17, 2.16, 35.08], [-2.57, 3.22, 34.08], [-1.61, 0.12, 34.07], [-10.87, 3.32, 52.69], [-11.82, 0.03, 52.69], [-7.38, 0.03, 51.49], [-9.14, 3.32, 51.49], [-5.92, 3.32, 51.65], [-10.59, 0.03, 51.65], [-7.08, 2.13, 51.67], [-9.44, 1.23, 51.67], [-7.08, 4.51, 51.67], [-9.44, 5.42, 51.67], [-11.6, 0.04, 50.31], [-11.08, 3.32, 50.31], [-7.9, 0.04, 49.48], [-8.61, 3.32, 49.48], [-10.59, 3.32, 48.27], [-5.92, 0.04, 48.27], [-9.02, 0.03, 48.27], [-7.49, 3.32, 48.27], [-10.11, 5.39, 48.27], [-6.41, 4.54, 48.27], [-10.11, 1.25, 48.27], [-6.4, 2.11, 48.27], [-8.58, 3.32, 47.06], [-7.94, 0.04, 47.06], [-11.02, 3.33, 46.21], [-11.66, 0.03, 46.21], [-7.48, 0.04, 44.99], [-9.03, 3.32, 44.99], [-5.94, 3.32, 44.99], [-10.57, 0.04, 44.99], [-7.03, 2.1, 45.0], [-9.48, 1.25, 44.99], [-7.03, 4.54, 44.99], [-9.48, 5.39, 44.99], [-11.66, 0.03, 43.78], [-11.02, 3.32, 43.78], [-7.94, 0.04, 42.93], [-8.58, 3.32, 42.93], [-10.57, 3.32, 41.72], [-5.94, 0.04, 41.72], [-9.03, 0.04, 41.72], [-7.48, 3.32, 41.72], [-10.12, 5.39, 41.72], [-6.4, 4.54, 41.72], [-10.12, 1.25, 41.72], [-6.39, 2.11, 41.71], [-8.58, 3.32, 40.5], [-7.94, 0.04, 40.5], [-11.02, 3.33, 39.65], [-11.66, 0.03, 39.65], [-7.49, 0.04, 38.45], [-9.02, 3.32, 38.46], [-5.94, 3.32, 38.44], [-10.58, 0.03, 38.44], [-7.03, 2.11, 38.43], [-9.48, 1.25, 38.43], [-7.03, 4.53, 38.41], [-9.48, 5.39, 38.41], [-11.69, 0.06, 37.24], [-11.02, 3.31, 37.22], [-7.92, 0.12, 36.33], [-8.6, 3.23, 36.34], [-10.57, 3.35, 35.22], [-5.95, 6.57, 35.22], [-9.04, 0.08, 35.12], [-7.47, 3.27, 35.13], [-10.09, 5.4, 35.29], [-6.42, 4.52, 35.3], [-10.2, 1.24, 35.03], [-6.31, 2.1, 35.04], [-8.52, 3.24, 33.89], [-7.99, 0.1, 33.88]], "relaxed_positions_A": [[-6.16, 1.65, 7.79], [-8.22, 0.16, 9.19], [-8.22, 3.13, 9.19], [-6.17, 4.93, 10.25], [-8.23, 1.64, 11.65], [-6.17, 6.56, 12.81], [-6.17, 3.3, 12.81], [-4.11, 4.93, 14.06], [-6.17, 1.64, 15.24], [-8.23, 0.0, 16.43], [-8.23, 3.29, 16.43], [-6.17, 4.93, 17.62], [-8.23, 1.64, 18.81], [-6.17, 0.0, 19.99], [-6.17, 3.29, 19.99], [-4.11, 4.93, 21.18], [-6.17, 1.64, 22.37], [-8.23, 0.0, 23.55], [-8.23, 3.29, 23.55], [-6.17, 4.93, 24.74], [-8.23, 1.64, 25.93], [-6.3, -0.0, 27.24], [-6.3, 3.31, 27.21], [-4.18, 4.92, 28.15], [-6.25, 1.63, 29.99], [-8.17, 6.49, 31.81], [-8.33, 3.39, 31.82], [-5.8, 4.87, 32.19], [-2.05, 1.65, 7.79], [-4.11, 0.16, 9.19], [-4.11, 3.13, 9.19], [-2.05, 4.93, 10.25], [-4.11, 1.64, 11.65], [-2.06, 6.56, 12.81], [-2.06, 3.3, 12.81], [0.0, 4.93, 14.06], [-2.06, 1.64, 15.24], [-4.11, 0.0, 16.43], [-4.11, 3.29, 16.43], [-2.06, 4.93, 17.62], [-4.11, 1.64, 18.81], [-2.06, 0.0, 19.99], [-2.06, 3.29, 19.99], [0.0, 4.93, 21.18], [-2.06, 1.64, 22.37], [-4.11, 0.0, 23.55], [-4.11, 3.29, 23.55], [-2.06, 4.93, 24.74], [-4.11, 1.64, 25.93], [-2.06, 0.03, 27.05], [-2.06, 3.26, 27.05], [-12.27, 4.94, 28.16], [-2.06, 1.65, 29.44], [-4.11, 6.45, 30.46], [-4.09, 3.38, 30.45], [-2.07, 4.93, 31.55], [-10.27, 1.65, 7.79], [-12.33, 0.16, 9.19], [-12.33, 3.13, 9.19], [-10.28, 4.93, 10.25], [-0.0, 1.64, 11.65], [-10.28, 6.56, 12.81], [-10.28, 3.3, 12.81], [-8.23, 4.93, 14.06], [-10.28, 1.64, 15.24], [-12.34, 0.0, 16.43], [-12.34, 3.29, 16.43], [-10.28, 4.93, 17.62], [-12.34, 1.64, 18.81], [-10.28, 0.0, 19.99], [-10.28, 3.29, 19.99], [-8.23, 4.93, 21.18], [-10.28, 1.64, 22.37], [-12.34, 0.0, 23.55], [-12.34, 3.29, 23.55], [-10.28, 4.93, 24.74], [-12.34, 1.64, 25.93], [-10.15, -0.02, 27.21], [-10.15, 3.3, 27.22], [-8.23, 4.93, 28.53], [-10.2, 1.66, 30.02], [-0.05, 6.48, 30.45], [-0.02, 3.41, 30.46], [-10.69, 4.99, 32.2], [-4.7, 3.32, 52.65], [-5.65, 0.03, 52.65], [-1.21, 0.03, 51.45], [-2.97, 3.32, 51.46], [-12.09, 3.32, 51.61], [-4.42, 0.03, 51.61], [-0.91, 2.13, 51.63], [-3.27, 1.22, 51.63], [-0.91, 4.51, 51.63], [-3.27, 5.41, 51.63], [-5.43, 0.03, 50.27], [-4.91, 3.32, 50.27], [-1.73, 0.03, 49.44], [-2.44, 3.32, 49.44], [-4.42, 3.32, 48.23], [-12.09, 0.03, 48.23], [-2.85, 0.03, 48.23], [-1.32, 3.32, 48.24], [-3.94, 5.39, 48.23], [-0.24, 4.53, 48.23], [-3.94, 1.25, 48.23], [-0.24, 2.1, 48.23], [-2.41, 3.32, 47.02], [-1.77, 0.03, 47.02], [-4.85, 3.32, 46.17], [-5.49, 0.03, 46.17], [-1.31, 0.03, 44.95], [-2.86, 3.32, 44.96], [-12.11, 3.32, 44.95], [-4.4, 0.03, 44.96], [-0.87, 2.1, 44.96], [-3.31, 1.25, 44.96], [-0.87, 4.53, 44.95], [-3.31, 5.39, 44.95], [-5.49, 0.03, 43.74], [-4.85, 3.32, 43.74], [-1.77, 0.04, 42.89], [-2.41, 3.31, 42.89], [-4.4, 3.32, 41.68], [-12.11, 0.03, 41.68], [-2.86, 0.03, 41.68], [-1.31, 3.32, 41.68], [-3.95, 5.39, 41.68], [-0.23, 4.54, 41.68], [-3.95, 1.25, 41.68], [-0.22, 2.1, 41.68], [-2.41, 3.32, 40.47], [-1.77, 0.03, 40.46], [-4.85, 3.32, 39.61], [-5.49, 0.03, 39.61], [-1.32, 0.04, 38.42], [-2.85, 3.31, 38.42], [-12.11, 3.32, 38.41], [-4.4, 0.03, 38.41], [-0.86, 2.1, 38.43], [-3.32, 1.25, 38.43], [-0.85, 4.54, 38.41], [-3.32, 5.38, 38.41], [-5.5, 0.04, 37.19], [-4.82, 3.29, 37.2], [-1.82, 0.07, 36.4], [-2.35, 3.28, 36.41], [-4.31, 3.31, 35.16], [-12.2, 0.04, 35.17], [-2.83, 0.04, 35.09], [-1.34, 3.31, 35.09], [-3.94, 5.39, 35.14], [-0.23, 4.53, 35.14], [-4.01, 1.19, 35.03], [-0.16, 2.16, 35.03], [-2.57, 3.24, 34.04], [-1.61, 0.1, 34.04], [-10.87, 3.32, 52.65], [-11.82, 0.03, 52.65], [-7.38, 0.03, 51.45], [-9.14, 3.32, 51.46], [-5.92, 3.32, 51.61], [-10.59, 0.03, 51.61], [-7.08, 2.13, 51.63], [-9.44, 1.22, 51.63], [-7.08, 4.51, 51.63], [-9.44, 5.41, 51.63], [-11.6, 0.03, 50.27], [-11.08, 3.32, 50.27], [-7.9, 0.03, 49.44], [-8.61, 3.32, 49.44], [-10.59, 3.32, 48.23], [-5.92, 0.03, 48.23], [-9.02, 0.03, 48.23], [-7.49, 3.32, 48.24], [-10.11, 5.39, 48.23], [-6.41, 4.53, 48.23], [-10.11, 1.25, 48.23], [-6.4, 2.1, 48.23], [-8.58, 3.32, 47.02], [-7.94, 0.03, 47.02], [-11.02, 3.32, 46.17], [-11.66, 0.03, 46.17], [-7.48, 0.03, 44.95], [-9.03, 3.32, 44.96], [-5.94, 3.32, 44.95], [-10.57, 0.03, 44.96], [-7.03, 2.1, 44.96], [-9.48, 1.25, 44.96], [-7.03, 4.53, 44.95], [-9.48, 5.39, 44.95], [-11.66, 0.03, 43.74], [-11.02, 3.32, 43.74], [-7.94, 0.04, 42.89], [-8.58, 3.31, 42.89], [-10.57, 3.32, 41.68], [-5.94, 0.03, 41.68], [-9.03, 0.03, 41.68], [-7.48, 3.32, 41.68], [-10.12, 5.39, 41.68], [-6.4, 4.54, 41.68], [-10.12, 1.25, 41.68], [-6.39, 2.1, 41.68], [-8.58, 3.32, 40.47], [-7.94, 0.03, 40.46], [-11.02, 3.32, 39.61], [-11.66, 0.03, 39.61], [-7.49, 0.04, 38.4], [-9.02, 3.31, 38.4], [-5.94, 3.32, 38.4], [-10.58, 0.03, 38.4], [-7.03, 2.11, 38.4], [-9.48, 1.25, 38.4], [-7.03, 4.53, 38.38], [-9.48, 5.39, 38.38], [-11.7, 0.06, 37.2], [-11.01, 3.31, 37.19], [-7.93, 0.14, 36.31], [-8.58, 3.21, 36.31], [-10.55, 3.35, 35.15], [-5.96, 6.57, 35.15], [-9.04, 0.06, 35.09], [-7.47, 3.28, 35.09], [-10.07, 5.38, 35.28], [-6.44, 4.53, 35.28], [-10.2, 1.23, 34.98], [-6.31, 2.11, 34.99], [-8.56, 3.26, 33.87], [-7.95, 0.08, 33.87]], "largest_force_eV_per_A": 0.063}, "run_times": ["structure search with the learned potential PET-MAD and D3 (228 atoms): 658 s on 16 vCPUs (AMD EPYC).", "r²SCAN+rVV10 potentials and edges of a bulk crystal in our DFT code, 2 runs (4 to 12 atoms): 5 to 6 s each on 16 vCPUs (AMD EPYC).", "HSE06 band edges of a bulk crystal in our DFT code, 2 runs (4 to 12 atoms): 9 to 14 s each on 16 vCPUs (AMD EPYC).", "r²SCAN+rVV10 relaxation of a slab in our DFT code (228 atoms): 2,446 s on 60 vCPUs (AMD EPYC).", "r²SCAN+rVV10 single point of a slab in our DFT code (228 atoms): 632 s on 60 vCPUs (Intel Xeon).", "r²SCAN+rVV10 relaxation of a slab in our DFT code, 2 runs (84 to 144 atoms): 135 to 1,103 s each on 16 vCPUs (AMD EPYC, Intel Xeon).", "r²SCAN+rVV10 single point of a slab in our DFT code, 2 runs (84 to 144 atoms): 46 to 151 s each on 16 vCPUs (AMD EPYC)."]}